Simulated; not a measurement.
{"material": "amorphous Si₄₇Ta₃₃Sc₂₀ oxide", "family": "silicate, aluminate and oxynitride glasses", "design": {"Al": 0, "Mg": 0, "Sr": 0, "La": 0, "Y": 0, "Sc": 20, "Ta": 33, "Ti": 0, "nitrogen": 0}, "nominal_atomic_percent": {"Si": 15.33, "Ta": 10.77, "Sc": 6.53, "O": 67.37}, "method": "One small cell of this glass, which a learned potential quenched from the melt. r²SCAN in the DFT code relaxed the atoms without spin, in a cell whose volume the potential had set, and HSE06 was run on the result. A gap lies between a cell's highest filled and lowest empty levels at Γ, so tail and defect states count. The formation energy is from the elements' crystals and O₂ and N₂ molecules, with no correction. The quench is many orders of magnitude faster than any real melt's, and the glass has no hydrogen or pores, so a deposited film may be denser or lighter. This composition may crystallise or unmix when it is really melted.", "check_against_measurements": "None of these values has been checked against measurements.", "atoms_in_the_cell": {"O": 54, "Sc": 5, "Si": 12, "Ta": 9}, "shows_crystalline_order": false, "formation_energy_ev_per_atom": -3.033, "r2scan_gap_ev": 3.981, "hse06_gap_ev": 5.112, "relaxation": {"converged": true, "steps": 10, "energy_change_ev": -0.325, "largest_force_left_ev_per_angstrom": 0.034}, "structure_from_the_learned_potential": {"cubic_cell_side_angstrom": 10.562, "positions_angstrom": {"O": [[7.178, 10.205, 3.219], [1.222, 0.729, 6.88], [3.252, 7.831, 4.126], [9.392, 9.199, 10.318], [6.624, 6.95, 1.405], [2.251, 5.278, 1.939], [3.09, 6.955, 8.616], [5.567, 2.037, 2.034], [5.606, 8.159, 3.832], [9.655, 0.135, 2.549], [3.338, 2.179, 6.788], [10.213, 7.666, 8.366], [3.945, 10.417, 2.213], [4.118, 10.405, 8.802], [3.838, 6.119, 5.698], [3.887, 1.731, 4.008], [7.897, 8.836, 8.044], [8.12, 6.886, 9.847], [8.798, 6.6, 6.387], [0.946, 0.964, 0.251], [5.668, 3.662, 4.685], [8.605, 1.781, 10.532], [8.556, 0.995, 7.95], [10.157, 5.686, 1.631], [2.572, 8.682, 6.904], [10.521, 2.553, 8.7], [6.41, 5.53, 8.281], [0.909, 3.569, 0.598], [0.357, 3.732, 3.192], [1.214, 9.124, 1.625], [8.753, 1.189, 4.833], [8.29, 7.744, 3.213], [0.263, 3.149, 5.988], [4.55, 5.444, 0.429], [5.391, 7.823, 9.606], [5.995, 0.862, 5.984], [5.236, 8.33, 6.896], [8.082, 2.173, 2.57], [2.555, 2.425, 9.351], [2.159, 4.472, 7.513], [7.617, 4.197, 6.241], [2.986, 2.133, 1.43], [5.585, 3.126, 7.463], [7.486, 8.88, 5.439], [4.538, 5.809, 3.106], [0.854, 6.6, 6.23], [10.284, 8.917, 6.061], [5.856, 2.158, 10.046], [8.048, 3.495, 8.683], [6.179, 6.192, 5.155], [3.408, 7.586, 1.488], [8.041, 4.731, 3.797], [7.198, 4.48, 0.757], [1.817, 10.001, 4.112]], "Sc": [[7.842, 0.023, 6.439], [7.025, 7.374, 6.808], [9.531, 3.259, 4.442], [4.408, 1.845, 8.729], [8.308, 6.073, 2.174]], "Si": [[8.848, 8.145, 9.16], [10.103, 7.406, 6.752], [3.688, 5.975, 1.721], [8.337, 0.761, 3.313], [6.856, 4.743, 4.885], [4.673, 6.866, 4.358], [1.869, 2.338, 0.27], [8.952, 2.16, 8.958], [0.76, 4.602, 1.877], [7.153, 8.665, 3.854], [4.111, 1.486, 2.403], [6.899, 4.074, 7.721]], "Ta": [[6.241, 6.269, 10.34], [7.024, 2.629, 0.876], [4.837, 2.215, 5.6], [10.438, 10.194, 0.95], [4.185, 8.599, 8.338], [2.86, 8.962, 2.678], [1.337, 2.668, 7.392], [2.534, 6.2, 6.992], [1.413, 9.752, 5.91]]}}, "structure_relaxed_by_dft": {"cubic_cell_side_angstrom": 10.562, "positions_angstrom": {"O": [[7.177, 10.203, 3.247], [1.034, 0.824, 6.79], [3.259, 7.805, 4.159], [9.378, 9.221, 10.347], [6.602, 6.938, 1.387], [2.223, 5.231, 1.959], [3.087, 7.04, 8.493], [5.552, 2.021, 2.003], [5.596, 8.155, 3.785], [9.626, 0.122, 2.54], [3.313, 2.079, 6.785], [10.247, 7.71, 8.417], [3.977, 10.372, 2.22], [4.285, 10.471, 8.802], [3.894, 6.085, 5.692], [3.895, 1.713, 4.0], [7.941, 8.878, 8.001], [8.05, 6.956, 9.79], [8.861, 6.614, 6.43], [0.937, 0.855, 0.319], [5.685, 3.621, 4.655], [8.545, 1.842, 10.483], [8.472, 1.097, 7.881], [10.14, 5.643, 1.596], [2.68, 9.011, 6.925], [10.48, 2.566, 8.704], [6.374, 5.564, 8.205], [0.885, 3.476, 0.654], [0.305, 3.722, 3.221], [1.165, 8.953, 1.75], [8.763, 1.207, 4.823], [8.297, 7.749, 3.179], [0.292, 3.298, 6.063], [4.506, 5.469, 0.411], [5.349, 7.833, 9.609], [5.963, 0.843, 5.96], [5.318, 8.405, 6.909], [8.051, 2.158, 2.531], [2.506, 2.312, 9.381], [2.284, 4.362, 7.621], [7.625, 4.205, 6.208], [2.974, 2.082, 1.453], [5.575, 3.131, 7.399], [7.508, 8.842, 5.427], [4.521, 5.783, 3.09], [0.949, 6.582, 6.362], [10.377, 8.855, 6.046], [5.831, 2.295, 10.014], [8.021, 3.575, 8.66], [6.219, 6.191, 5.091], [3.395, 7.566, 1.523], [8.058, 4.694, 3.767], [7.171, 4.501, 0.744], [1.87, 10.021, 4.117]], "Sc": [[7.793, 0.003, 6.454], [7.07, 7.332, 6.833], [9.535, 3.285, 4.501], [4.405, 1.884, 8.737], [8.312, 6.066, 2.17]], "Si": [[8.856, 8.188, 9.159], [10.168, 7.396, 6.814], [3.652, 5.944, 1.714], [8.315, 0.78, 3.311], [6.86, 4.715, 4.853], [4.701, 6.839, 4.339], [1.842, 2.247, 0.304], [8.886, 2.222, 8.923], [0.727, 4.563, 1.882], [7.154, 8.654, 3.847], [4.123, 1.441, 2.406], [6.87, 4.11, 7.676]], "Ta": [[6.201, 6.289, 10.343], [6.998, 2.659, 0.848], [4.821, 2.204, 5.601], [10.467, 10.071, 1.037], [4.243, 8.683, 8.306], [2.887, 8.93, 2.725], [1.312, 2.655, 7.422], [2.611, 6.064, 7.015], [1.417, 9.826, 5.905]]}}, "run_times": ["a learned potential's quench at 7 K/ps in LAMMPS, 4 melts to a run, 4 runs (399 to 402 atoms): 2,852 to 2,898 s each on 4 vCPUs (AMD EPYC).", "a learned potential's quench of 6 small cells in LAMMPS (80 atoms): 245 s on 4 vCPUs (AMD EPYC).", "r²SCAN relaxation, 6 runs (79 to 83 atoms): 32 to 65 s each on 16 vCPUs (AMD EPYC, Intel Xeon).", "r²SCAN single point, 6 runs (79 to 83 atoms): 5 to 6 s each on 16 vCPUs (AMD EPYC).", "HSE06 single point, 6 runs (79 to 83 atoms): 13 to 23 s each on 16 vCPUs (AMD EPYC, Intel Xeon)."]}